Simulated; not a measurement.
{"formula": "Ba5Al4Bi5", "space_group": "P4nc", "property": "plasma frequency and Fermi velocity", "method": {"name": "r²SCAN+rVV10", "program": "The DFT code and BoltzTraP2 26.3.1", "known_error": "In our tests on 28 metals, its plasma frequencies missed the measured ones by 13% in the median and were mostly too high, most of all in the magnets Fe and FeSn, at 1.7 and 2.6 times the measured."}, "notes": ["BoltzTraP2 interpolated the bands from 70 irreducible k-points. The sums over the Fermi surface are at 300 K, without spin–orbit coupling. The plasma frequency is Drude's, unscreened. All electrons are taken to have one mean free path λ, which isn't calculated. Correlations that make electrons heavier are left out."], "structure": {"cell": {"a": 10.321, "c": 9.071}, "sites": [["Ba", "2a", 0, 0, 0], ["Ba", "8c", 0.1162, 0.3223, 0.3327], ["Al", "8c", 0.0704, 0.8335, 0.6543], ["Bi", "2a", 0, 0, 0.399], ["Bi", "8c", 0.1195, 0.6841, 0.0418]], "relaxed_in": "r²SCAN+rVV10", "starting_structure": "a guess, made by putting other elements into another crystal's structure, and relaxing or resizing it with learned potentials"}, "values": {"plasma_frequency_eV": 1.08, "rms_fermi_velocity_1e5_m_per_s": 1.61, "resistivity_times_mean_free_path_1e-16_ohm_m2": 71.1, "lowest_plasma_frequency_eV": 1.03, "highest_plasma_frequency_eV": 1.11, "resistivity_times_mean_free_path_along_best_axis_1e-16_ohm_m2": 68.8, "resistivity_times_mean_free_path_along_worst_axis_1e-16_ohm_m2": 76.3}, "ground_state": {"method": "r²SCAN+rVV10", "program": "dft", "energy_above_hull_meV_per_atom": 56, "magnetic_order": "none"}, "notes_on_the_results": {"notes": ["The plasma frequency is 1.11 eV in the ab plane and 1.03 along c, with a root mean square of 1.08. On their own k-mesh, these sums have 0.60 states per eV and atom at the Fermi level.", "The resistivity times λ is 68.8 × 10⁻¹⁶ Ω m² in the ab plane and 76.3 along c, with a harmonic mean of 71.1.", "The remaining notes are on the crystal's structure and ground state.", "The ground state's Fermi level lies about 0.1 eV below a gap of about 0.3 eV, with 2 holes between them for every 28 atoms.", "Spin–orbit coupling takes the ground state's density of states at the Fermi level from 0.55 to 0.43 per eV per atom."]}, "run_times": {"this_property": ["r²SCAN+rVV10 single point with band energies, 5 runs (28 atoms, 54 k-points): from 38 s (bands at 70 k-points) to 5.6 min (bands at 320 k-points) on 16 vCPUs, summing to 10 min.", "BoltzTraP2, band interpolation and Boltzmann transport, 3 runs (28 atoms, 9 bands): from 2 s (18 irreducible k-points) to 2 s (70 irreducible k-points) on 4 vCPUs (Intel Xeon), summing to 6 s.", "Together these used 2.7 vCPU-hours."]}}